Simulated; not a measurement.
{"reaction": "Ir(CH2CHCH2)(CO)3 + Zn(C2H5)2 → Ir(C2H5)(CO)3 + Zn(CH2CHCH2)(C2H5)", "what": "Exchange of ligands in the gas: CH2CHCH2 on Ir changes places with C2H5 on the Zn of Zn(C2H5)2.", "abbreviations": {"CH2CHCH2": "allyl"}, "about": "One reaction of two uncharged molecules in the gas. The first is a precursor for atomic layer or chemical vapour deposition, a fragment of one or the product of its earlier exchanges, and the other a co-reactant, etchant, by-product or radical that it may meet. Such reactions run where doses overlap, and are only analogues of those on a surface. The reaction was listed by rule, so the same pair may react faster in another way, and its molecules may never have been made. Each is taken as a monomer, though some, such as BH3 and many of Al's, dimerise. Formulas show which atoms are joined, and no multiple bonds.", "method": {"program": "PySCF 2.15.1, in Gaussian basis sets with density fitting. Elements beyond Kr have scalar-relativistic core potentials, and lighter ones no relativity.", "search": "The learned potential OrbMol-v2 searched each molecule's shapes, conformers and spins. It sought the path from random guesses with the bonds half made, and by drawing the free molecules together, and followed each saddle down on both sides. Isomers of one complex are taken to interconvert freely.", "structures": "The lowest few forms of each molecule and the lowest path's saddles were relaxed in ωB97X-D3(BJ), in def2-TZVP with def2-SVP on C and H. So were that path's intermediates, and the reactants' complex and the deepest one where the potential binds them by over 34 kJ/mol, in one whole spin. That functional also gave the harmonic vibrations (by finite differences), the dipoles, the Mayer bond orders and the Hirshfeld charges, whose free atoms are spherical, spin-restricted Hartree–Fock ones.", "energies": "Single points on those structures in def2-TZVPD, with no counterpoise correction. ωB97M-V is the main method, and each molecule has the spin that is lowest in it. Open shells are unrestricted, and so is a singlet saddle, pair's complex or molecule with a partly filled d shell, where ωB97X-D3(BJ) finds that lower. Those states were tested for stability only in that functional, from which the others start. The d⁰ molecules of Cr, Ru and Os were tested too, unless a doubt says otherwise, but are taken as open shells only where all four functionals prefer that by 8 kJ/mol or more, since exact exchange favours it. Other singlet molecules are restricted and untested. r²SCAN has no exact exchange, and usually puts barriers too low. Spin–orbit coupling is left out, but for the levels of free O, OH and halogen atoms, which are from separate first-order PBE0 runs in our DFT code.", "CCSD(T)": "On restricted Hartree–Fock orbitals with a frozen core, in def2-TZVPP, plus MP2's change on going to def2-QZVPP. It isn't extrapolated to a complete basis. Transition metals' outer s and p shells, and the d shells of Ga to Br and In to I, are correlated in these valence bases with no counterpoise correction, which overbinds their saddles and complexes (by up to 26 kJ/mol, or 39%, in a few tests in MP2).", "thermal_terms": "Ideal gases at 1 bar, of rigid rotors with unscaled harmonic vibrations, each in one conformer. The entropy of modes under about 100 cm⁻¹ is damped by Grimme's formula. All the methods share these terms."}, "known_errors": ["Against measurements on small molecules, ωB97M-V missed three of our five marks. Its reaction enthalpies are off by 7 kJ/mol on average (8%) in 27 cases with no transition metal, which passed, and by 20 (24%) in 14 with one, which missed. Its 16 rates of abstraction are off threefold on average, which passed. Its 12 other rates are off twentyfold, and their changes between like cases by 106%, which missed. The worst are its only two of transition metals: Ti(NMe2)4 with NH3 is ten million times too slow, for no known reason, and Fe(CO)4 with H2, which changes spin, 20,000 times too fast. Its 20 activation energies are off by 7 kJ/mol (42%), which missed. In that order CCSD(T), which lacks that Ti case, is off by 6%, 16%, elevenfold, eightfold and 21%. Four more cases have no calculated rate. Nearly all the rates are of silanes and germanes, and none is of Mo, W, Ru, Rh or Ir, nor of an exchange between centres, a silylation, an addition to an oxo or a transfer of O.", "In 47 random cases with a rate, most of them small, a separate search from other random starts gave one over ten times higher in 1 (2%), by 300,000 times, and over ten times lower in 2.", "DFT refines only the potential's lowest saddle for a stage, unless that fails. "], "molecules": {"Ir(CH2CHCH2)(CO)3": {"spin": "singlet", "reacting_bonds": ["Ir–C 2.13 Å, order 0.48; summed over that group's 3 donor atoms, 1.79"], "charges_e": ["Ir +0.07"], "dipole_D": 1.85, "symmetry_number": 1}, "Zn(C2H5)2": {"spin": "singlet", "reacting_bonds": ["Zn–C 1.96 Å, order 0.97"], "charges_e": ["Zn +0.48"], "dipole_D": 0.13, "symmetry_number": 2}, "Ir(C2H5)(CO)3": {"spin": "singlet", "reacting_bonds": ["Ir–C 2.15 Å, order 0.77"], "charges_e": ["Ir -0.01"], "dipole_D": 0.26, "symmetry_number": 1}, "Zn(CH2CHCH2)(C2H5)": {"spin": "singlet", "reacting_bonds": ["Zn–C 1.96 Å, order 0.91; summed over that group's 3 donor atoms, 1.02"], "charges_e": ["Zn +0.49"], "dipole_D": 0.84, "symmetry_number": 1}}, "reaction_enthalpy_at_298_K_kJ_mol": {"ωB97M-V": 53.0, "PW6B95-D3(BJ)": 45.0, "PBE0-D3(BJ)": 52.7, "r²SCAN-D4": 50.8, "CCSD(T)": 53.9, "range": "8.9 kJ/mol, 17% of their mean size", "signs": "agree"}, "of_which_zero_point_kJ_mol": -2.8, "reaction_entropy_at_298_K_J_mol_K": 37.4, "ωB97M-V_reaction_free_energy_at_1_bar_kJ_mol": {"100 °C": 39.4, "200 °C": 36.2, "300 °C": 33.1, "400 °C": 30.2}, "paths": [{"whole_spin": "singlet", "tries": 224, "path": "The lowest found, which DFT didn't confirm whole, so it has no rate. A lower one may exist.", "stages": [{"saddle_between": "the reactants' complex and an intermediate that of the reacting bonds has only the old Ir–C and the new Ir–C, by descents in DFT", "imaginary_mode_cm-1": "93i", "enthalpy_over_the_free_reactants_at_298_K_kJ_mol": {"ωB97M-V": 13.2, "PW6B95-D3(BJ)": 4.2, "PBE0-D3(BJ)": 10.2, "r²SCAN-D4": -1.3, "range": "14.5 kJ/mol, of values near zero", "signs": "too near zero to tell"}, "of_which_zero_point_kJ_mol": 0.6, "entropy_at_298_K_J_mol_K": -191.8, "parting": ["Ir–C 2.15 Å, order 0.77", "Zn–C 2.00 Å, order 0.91"], "forming": ["Ir–C 3.02 Å, order 0.08", "Zn–C 2.79 Å, order 0.15; summed over that group's 3 donor atoms, 0.26"], "other_bonds_between_the_two": ["Ir–Zn 2.69 Å, order 0.15"], "charge_on_the_first_reactants_atoms_e": 0.09, "structure_Å": "Ir 0.00 0.00 0.00; C 1.99 -0.51 0.66; H 1.99 -1.48 1.17; H 2.34 0.25 1.38; C 2.90 -0.56 -0.52; H 3.22 0.41 -0.93; C 3.32 -1.67 -1.15; H 3.05 -2.66 -0.79; H 3.98 -1.61 -2.03; C -1.75 0.38 -0.71; O -2.77 0.59 -1.17; C -0.65 -1.05 1.52; O -0.99 -1.58 2.46; C 0.72 1.62 -0.65; O 1.16 2.64 -0.94; Zn 0.82 -1.16 -2.28; C 0.07 -2.72 -1.29; H 0.68 -3.47 -1.84; H 0.37 -2.87 -0.25; C -1.42 -3.06 -1.50; H -1.65 -4.10 -1.23; H -1.73 -2.91 -2.54; H -2.07 -2.42 -0.88; C 1.21 0.08 -3.76; H 1.60 -0.48 -4.62; H 2.04 0.75 -3.44; C 0.00 0.93 -4.19; H -0.41 1.53 -3.36; H -0.83 0.30 -4.56; H 0.24 1.64 -5.00"}], "lowest_complexes_found": [{"what": "the reactants' complex", "enthalpy_over_the_free_reactants_at_298_K_kJ_mol": {"ωB97M-V": -19.5, "PW6B95-D3(BJ)": -19.2, "PBE0-D3(BJ)": -13.8, "r²SCAN-D4": -13.6, "range": "5.9 kJ/mol, 36% of their mean size", "signs": "agree"}, "entropy_at_298_K_J_mol_K": -194.1, "parting": ["Ir–C 2.15 Å, order 0.49; summed over that group's 3 donor atoms, 1.83", "Zn–C 1.98 Å, order 1.01"], "forming": ["Ir–C 4.00 Å, order 0.00", "Zn–C 3.02 Å, order 0.04"], "charge_on_the_first_reactants_atoms_e": 0.18}]}], "doubts": ["Some of these results are doubtful; see the notes after them."], "notes_on_the_results": {"doubts": ["On the potential the singlet saddle's descent towards the reactants stops in a strained form, about 23 kJ/mol over them. The way between the two wasn't sought, so the barrier may be higher.", "In DFT the singlet path stops at an intermediate, and the rest of the way wasn't followed, so a higher saddle may have been missed."]}, "run_times": ["search over shapes, conformers and spins, with the learned potential OrbMol-v2, 4 runs (14 to 16 atoms): 30 to 67 s each on 4 vCPUs (AMD EPYC, Intel Xeon).", "ωB97X-D3(BJ) relaxations and vibrations, and single points in four functionals, in PySCF, 4 runs (14 to 16 atoms): 303 to 1,408 s each on 8 vCPUs (AMD EPYC).", "search for a reaction's path, with the learned potential OrbMol-v2, 2 runs (30 atoms): 1,292 to 1,470 s each on 16 vCPUs (Intel Xeon).", "ωB97X-D3(BJ) saddle search and vibrations, and single points in four functionals, in PySCF (30 atoms): 16,651 s on 16 vCPUs (AMD EPYC).", "ωB97X-D3(BJ) relaxation of a complex, its vibrations, and single points in four functionals, in PySCF (30 atoms): 4,549 s on 16 vCPUs (AMD EPYC).", "CCSD(T) in a triple-zeta basis, and MP2 in that and a quadruple-zeta one, in PySCF, 2 runs (14 to 15 atoms): 2,576 to 4,898 s each on 32 vCPUs (AMD EPYC).", "CCSD(T) in a triple-zeta basis, and MP2 in that and a quadruple-zeta one, in PySCF, 2 runs (15 to 16 atoms): 1,568 to 1,800 s each on 16 vCPUs (AMD EPYC)."]}